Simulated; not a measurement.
{"formula": "MgZrP", "space_group": "P4/nmm", "property": "Bader charges", "method": {"name": "r²SCAN, with Bader's analysis of the density", "program": "our DFT code", "known_error": "In our tests on over 100 crystals, our DFT code's and VASP's mean charges of an element differed by 0.01 e in the median, and by about 0.3 e at most, in perchlorates, where our DFT code's match a calculation with all the electrons."}, "notes": ["A Bader charge is not an oxidation state: in a salt it's usually smaller, and in an alloy it also counts how the atoms share the space.", "Our own script averages the atoms' charges, and gives any maximum of the density on a bond between two like atoms of a non-metal or metalloid to those atoms.", "Electrons between the atoms, as in an electride, count as an atom's unless the density has a maximum there."], "values": {"mean_charges_e": {"Mg": 1.58, "Zr": 0.6, "P": -2.18}, "mean_basin_volumes_Å3": {"Mg": 6.7, "Zr": 18.3, "P": 32.3}}, "structure": {"origin_choice": 2, "cell": {"a": 4.084, "c": 6.869}, "sites": [["Mg", "2c", 0.25, 0.25, 0.3514], ["Zr", "2a", 0.75, 0.25, 0], ["P", "2c", 0.25, 0.25, 0.7248]], "relaxed_in": "r²SCAN", "starting_structure": "a guess, made by putting other elements into a known structure and scaling its cell"}, "ground_state": {"method": "r²SCAN", "program": "our DFT code", "energy_above_hull_meV_per_atom": 219, "magnetic_order": "none"}, "run_times": {"this_property": ["Our DFT code, r²SCAN single point with Bader charges (6 atoms, 720 k-points): 13 s on 4 vCPUs (AMD EPYC)."]}}